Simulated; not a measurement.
{"formula": "Ca2OTe", "space_group": "P4/nmm", "property": "phonon spectrum", "method": {"name": "harmonic phonons by finite displacements in r²SCAN", "program": "The DFT code for the forces and phonopy 4.13 for the interpolation, with our own scripts for the force constants and sums", "known_error": "In our tests of r²SCAN on insulators without moments, the highest optical frequency at Γ, without any longitudinal shift, was typically 1.3% from the measured one (91 crystals) and the entropy at 298 K 1.2% (62), with nine in ten within about 6 and 4%, but one soft polar mode was 30% too low."}, "notes": ["The force constants are from frozen waves at 8 distinct wavevectors, on a superlattice that is at least 12 Å across.", "The LO–TO splitting is from Born charges and ε∞ found by perturbation theory with r²SCAN.", "The optical frequencies at Γ are without the shift of the longitudinal modes.", "The sums over the modes are given whether or not the crystal survives to each temperature, and leave out anharmonicity and thermal expansion.", "An instability between the calculated wavevectors could be missed, as could a weak one to a uniform strain.", "The Debye temperature is that of a Debye spectrum with the same mean frequency, and can lie far from the usual one, which rests on the sound waves.", "The dispersion's lines are in the reciprocal axes of the conventional cell, and run from Γ up to the wave that doubles the primitive cell. A point with * is interpolated, which is least sure for the lowest branches, and can make a real mode imaginary. At ζ = 0 the longitudinal modes have their shift for that direction.", "The values leave out spin–orbit coupling.", "The remaining notes are on the crystal's structure and ground state.", "The gap in r²SCAN is typically 20 to 30% too narrow, by our tests.", "With spin–orbit coupling a gap in r²SCAN is usually too narrow, so it needn't be nearer the real one than the gap without."], "values": {"has_imaginary_modes": false, "highest_frequency_cm-1": 519, "optical_frequencies_at_gamma_cm-1": [61, 61, 95, 98, 98, 106, 106, 172, 172, 173, 173, 194, 257, 269, 269, 318, 318, 324, 324, 416, 421], "highest_longitudinal_frequency_at_gamma_cm-1": 519, "frequencies_at_zone_boundary_cm-1": {"Z": [38, 38, 43, 43, 81, 84, 99, 99, 106, 116, 169, 169, 175, 175, 213, 244, 269, 269, 318, 318, 323, 323, 429, 518], "M": [54, 54, 75, 75, 90, 90, 132, 132, 138, 138, 178, 178, 183, 183, 189, 189, 316, 316, 342, 342, 382, 382, 416, 416], "A": [73, 73, 78, 78, 84, 84, 133, 133, 138, 138, 174, 174, 177, 177, 186, 186, 316, 316, 342, 342, 392, 392, 414, 414], "X": [74, 74, 92, 92, 101, 101, 110, 110, 149, 149, 177, 177, 205, 205, 232, 232, 262, 262, 322, 322, 373, 373, 418, 418], "R": [79, 79, 92, 92, 97, 97, 111, 111, 149, 149, 192, 192, 206, 206, 213, 213, 258, 258, 322, 322, 370, 370, 433, 433]}, "dispersion_cm-1": {"(ζ, 0, 0)": {"ζ = 0": [0, 0, 0, 61, 61, 95, 98, 105, 106, 106, 172, 172, 173, 194, 194, 257, 269, 269, 318, 324, 324, 415, 416, 421], "ζ = 1/8*": [22, 35, 40, 66, 70, 93, 106, 107, 108, 120, 170, 170, 173, 190, 203, 254, 265, 276, 318, 324, 329, 400, 411, 434], "ζ = 1/4*": [43, 64, 70, 78, 85, 89, 109, 112, 127, 153, 164, 167, 174, 192, 218, 250, 252, 283, 318, 324, 348, 385, 401, 440], "ζ = 3/8*": [61, 81, 83, 88, 93, 96, 111, 112, 143, 157, 175, 176, 179, 208, 231, 240, 245, 278, 320, 324, 368, 376, 400, 435], "ζ = 1/2": [74, 74, 92, 92, 101, 101, 110, 110, 149, 149, 177, 177, 205, 205, 232, 232, 262, 262, 322, 322, 373, 373, 418, 418]}, "(ζ, ζ, 0)": {"ζ = 0": [0, 0, 0, 61, 61, 95, 98, 105, 106, 106, 172, 172, 173, 194, 194, 257, 269, 269, 318, 324, 324, 415, 416, 421], "ζ = 1/8*": [13, 30, 68, 69, 78, 92, 102, 107, 115, 138, 168, 173, 175, 186, 206, 252, 259, 281, 317, 325, 336, 393, 406, 439], "ζ = 1/4": [33, 55, 80, 85, 102, 102, 104, 113, 130, 164, 175, 175, 178, 186, 220, 240, 243, 305, 316, 326, 370, 379, 391, 442], "ζ = 3/8*": [48, 67, 78, 79, 87, 102, 120, 125, 138, 166, 171, 173, 178, 182, 192, 215, 308, 316, 316, 334, 379, 383, 403, 430], "ζ = 1/2": [54, 54, 75, 75, 90, 90, 132, 132, 138, 138, 178, 178, 183, 183, 189, 189, 316, 316, 342, 342, 382, 382, 416, 416]}, "(0, 0, ζ)": {"ζ = 0": [0, 0, 0, 61, 61, 95, 98, 98, 106, 142, 172, 172, 173, 173, 194, 257, 269, 269, 318, 318, 324, 324, 421, 519], "ζ = 1/8*": [11, 11, 23, 60, 60, 95, 98, 98, 106, 138, 171, 171, 174, 174, 196, 256, 269, 269, 318, 318, 324, 324, 422, 519], "ζ = 1/4*": [21, 21, 45, 55, 55, 95, 99, 99, 106, 129, 170, 170, 174, 174, 203, 251, 269, 269, 318, 318, 324, 324, 425, 518], "ζ = 3/8*": [31, 31, 49, 49, 65, 92, 99, 99, 106, 120, 170, 170, 175, 175, 210, 246, 269, 269, 318, 318, 323, 323, 428, 518], "ζ = 1/2": [38, 38, 43, 43, 81, 84, 99, 99, 106, 116, 169, 169, 175, 175, 213, 244, 269, 269, 318, 318, 323, 323, 429, 518]}}, "density_of_states": {"bin_width_cm-1": 40, "percent_of_modes": [1, 11, 21, 7, 19, 7, 4, 8, 7, 7, 6, 2, 0]}, "mean_frequency_cm-1": 206, "mean_frequency_by_element_cm-1": {"Ca": 191, "O": 348, "Te": 92}, "debye_temperature_of_the_mean_frequency_K": 394, "widest_gap_cm-1": 0, "zero_point_energy_meV_per_atom": 38.2, "vibrational_free_energy_meV_per_atom": {"50 K": 38, "100 K": 34, "200 K": 17, "298 K": -10, "600 K": -135, "1000 K": -360}, "vibrational_entropy_J_per_K_mol_atoms": {"50 K": 3.4, "100 K": 10.3, "200 K": 22.2, "298 K": 30.8, "600 K": 47.3, "1000 K": 59.9}, "isochoric_heat_capacity_J_per_K_mol_atoms": {"50 K": 6.6, "100 K": 13.7, "200 K": 20.3, "298 K": 22.6, "600 K": 24.3, "1000 K": 24.7}, "isochoric_specific_heat_at_298_K_J_per_g_K": 0.403, "mean_on_site_force_constant_N_per_m": {"Ca": 101, "O": 120, "Te": 72}, "rms_displacement_along_one_axis_at_298_K_Å": {"Ca": 0.107, "O": 0.095, "Te": 0.102}, "rms_displacement_along_one_axis_at_0_K_Å": {"Ca": 0.052, "O": 0.059, "Te": 0.04}, "rms_displacement_by_axis_at_298_K_Å": {"Ca": {"c": 0.116, "perpendicular to c": 0.101}, "O": {"c": 0.09, "perpendicular to c": 0.097}, "Te": {"c": 0.102, "perpendicular to c": 0.103}}}, "structure": {"origin_choice": 2, "cell": {"a": 4.505, "c": 9.035}, "sites": [["Ca", "2a", 0.75, 0.25, 0], ["Ca", "2c", 0.25, 0.25, 0.3246], ["O", "2c", 0.25, 0.25, 0.0776], ["Te", "2c", 0.25, 0.25, 0.6859]], "relaxed_in": "r²SCAN", "starting_structure": "a guess, made by putting other elements into another crystal's structure, and relaxing or resizing it with learned potentials"}, "ground_state": {"method": "r²SCAN", "program": "dft", "energy_above_hull_meV_per_atom": 26, "magnetic_order": "none"}, "notes_on_the_results": {"notes": ["The zone's boundary is listed only where a wave doubles the cell. The softest mode there has 52% of its kinetic energy on Te and 40% on Ca, and moves the atoms mostly perpendicular to c.", "The spectrum has no gap wider than 6 cm⁻¹."]}, "run_times": {"this_property": ["r²SCAN single point, 9 runs (8 atoms, 128 k-points): 9 to 20 s each on 4 vCPUs (AMD EPYC), summing to 2.6 min.", "r²SCAN single point, 24 runs: from 9 s (16 atoms, 64 k-points) to 39 s (32 atoms, 32 k-points) on 16 vCPUs (AMD EPYC), summing to 7.0 min.", "r²SCAN DFPT permittivity and Born charges with their ground state (8 atoms, 72 k-points, 200-point k-mesh for the density and further k-points of its own for the field's response): 59 s on 4 vCPUs (AMD EPYC).", "phonopy, phonon spectrum and thermal properties from given force constants (8 atoms): 1 s on 4 vCPUs (AMD EPYC).", "phonopy, phonon density of states from given force constants (8 atoms): 2 s on 4 vCPUs (AMD EPYC).", "phonopy, phonon dispersion from given force constants (8 atoms): 2 s on 4 vCPUs (AMD EPYC).", "Together these used 2.1 vCPU-hours."]}}